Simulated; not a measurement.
{"property": "segregation of a dopant, solute or vacancy to a planar fault", "host": "BN", "host_structure": "zinc-blende", "fault": "coherent twin boundary on (1 1 1)", "guest": "Sn on a site of B, at a charge of +1", "series": ["Guests on sites of B at the coherent twin boundary on (1 1 1) in zinc-blende BN"], "definition": "A segregation energy is that of the cell with the guest at a site, less that with it at the reference, 7.6 Å from the fault's middle. A negative one means that the fault binds the guest. The twin is a rotated one, which keeps the crystal's polarity. The cell has a uniform background of opposite charge, and no free carriers. The record is for this charge alone, which needn't be the stable one. The fault is polar: in r²SCAN an electron's potential energy steps by +0.04 eV across it, as the height rises towards the cation face. So a positive guest lies 0.040 eV higher anywhere below the fault, until free carriers screen the step. Its energies are shifted to count from the crystal on the other side, with the repeated cell's own field taken out. Every method takes r²SCAN's step, so they agree more than they otherwise would.", "method": "r²SCAN, with plane waves and PAW, in a fixed periodic cell of 384 sites, in which the faults lie 17 Å apart and the guest 8.8 Å from its images. The learned potential PET-MAD, which knows no charge, relaxed 24 starts, with the guest or its neighbours pushed off each site. r²SCAN relaxed every atom, from each ideal site, shaken and without symmetry. The plane waves faded out smoothly about a cutoff of 510 eV, with Gaussian smearing of 0.01 eV, and energies are taken to zero width. The k-mesh was 3×3×1, shifted off Γ. The DFT code's search for lower electronic states ran on each final structure, and included magnetic ones. HSE06 and PBEsol repeated the main sites as single points on r²SCAN's structures, at 480 and 480 eV. The structures were scaled by 0.999 for PBEsol, which brings the pure host to that functional's own volume. There is no spin–orbit coupling, and no vibration or temperature. Neighbours are listed out to 1.91 Å, or to 1.22 times the nearest one's distance if that is more.", "known_errors": "No segregation energy has been checked against a measurement. Wider or longer cells moved ten guests' energies by 0.003 eV (3%) on average, and at most by 0.019. A search with about three times the starts, and harder shakes, changed one of 32 cases drawn at random by over 0.01 eV: an interstitial H, by 0.08. None of those guests had a lone pair.", "segregation_energy_on_the_site_nearest_the_fault's_middle_eV": {"r2SCAN": -0.195, "HSE06": -0.183, "PBEsol": -0.186}, "agreement": "The methods agree on the sign. They span 0.012, or 6% of their mean size.", "lowest_site_near_the_fault": {"height_ang": 1.31, "segregation_energy_eV": {"r2SCAN": -0.298, "HSE06": -0.282, "PBEsol": -0.263}}, "sites": [{"height_ang": -0.79, "segregation_energy_eV": {"r2SCAN": -0.195, "HSE06": -0.183, "PBEsol": -0.186}, "r2SCAN": {"without_the_guest": {"stacking": "hexagonal", "neighbours_ang": "3 N at 1.564, 1 N at 1.576", "bader_charge_e": 2.26}, "neighbours_ang": "4 N at 1.888", "move_off_the_site_ang": 0.04, "bader_charge_e": 2.22, "gap_on_a_mesh_that_misses_the_band_edges_eV": 4.55}}, {"height_ang": 1.31, "segregation_energy_eV": {"r2SCAN": -0.298, "HSE06": -0.282, "PBEsol": -0.263}, "r2SCAN": {"without_the_guest": {"stacking": "cubic", "neighbours_ang": "4 N at 1.564", "bader_charge_e": 2.27}, "neighbours_ang": "4 N at 1.892", "move_off_the_site_ang": 0.0, "bader_charge_e": 2.25, "gap_on_a_mesh_that_misses_the_band_edges_eV": 4.56}}, {"height_ang": -2.88, "segregation_energy_eV": {"r2SCAN": 0.079}, "r2SCAN": {"without_the_guest": {"stacking": "cubic", "neighbours_ang": "4 N at 1.563", "bader_charge_e": 2.26}, "neighbours_ang": "4 N at 1.884", "move_off_the_site_ang": 0.01, "bader_charge_e": 2.22, "gap_on_a_mesh_that_misses_the_band_edges_eV": 4.41}}, {"height_ang": 3.39, "segregation_energy_eV": {"r2SCAN": -0.01}, "r2SCAN": {"without_the_guest": {"stacking": "cubic", "neighbours_ang": "4 N at 1.563", "bader_charge_e": 2.26}, "neighbours_ang": "4 N at 1.886", "move_off_the_site_ang": 0.02, "bader_charge_e": 2.22, "gap_on_a_mesh_that_misses_the_band_edges_eV": 4.46}}, {"height_ang": -7.04, "segregation_energy_eV": {"r2SCAN": 0.041}, "r2SCAN": {"without_the_guest": {"stacking": "cubic", "neighbours_ang": "4 N at 1.563", "bader_charge_e": 2.26}, "neighbours_ang": "4 N at 1.886", "move_off_the_site_ang": 0.02, "bader_charge_e": 2.22, "gap_on_a_mesh_that_misses_the_band_edges_eV": 4.33}}, {"height_ang": 7.56, "role": "the reference", "stands_at_eV": 0.0, "r2SCAN": {"without_the_guest": {"stacking": "cubic", "neighbours_ang": "4 N at 1.563", "bader_charge_e": 2.26}, "neighbours_ang": "4 N at 1.886", "move_off_the_site_ang": 0.02, "bader_charge_e": 2.22, "gap_on_a_mesh_that_misses_the_band_edges_eV": 4.33}}], "clean_fault_r2SCAN": {"energy_mJ_per_m2": 93.8, "expansion_along_the_normal_ang": 0.019, "volume_for_each_site_ang3": 5.89}, "perfect_crystal_r2SCAN": {"space_group": "F-43m (216)", "unstrained_cell_to_which_the_indices_refer": {"a_ang": 3.61, "b_ang": 3.61, "c_ang": 3.61, "alpha": 90.0, "beta": 90.0, "gamma": 90.0}, "bulk_modulus_at_fixed_shape_and_sites_GPa": 391, "unstrained_gap_eV": 5.0}, "structures_r2SCAN": {"about": "The atoms are those nearest the guest, in Å from it, with z along the fault's normal.", "cell_ang": [[7.657, -4.421, 0.0], [0.0, 8.842, 0.0], [0.0, 0.0, 33.382]], "at_a_height_of_-0.79_ang": ["Sn 0.000 0.000 0.000", "N 0.000 0.000 1.885", "N -1.530 0.884 -0.667", "N 0.000 -1.767 -0.667", "N 1.530 0.884 -0.667", "B 1.346 2.273 -0.042", "B 2.641 0.029 -0.042", "B -1.296 -2.302 -0.042", "B 1.296 -2.302 -0.042", "B -2.641 0.029 -0.042", "B -1.346 2.273 -0.042", "B -1.312 0.758 2.185", "B 0.000 -1.516 2.185", "B 1.312 0.758 2.185", "B -1.336 0.771 -2.200", "B 0.000 -1.542 -2.200", "B 1.336 0.771 -2.200"], "at_the_reference": ["Sn 0.000 0.000 0.000", "N 0.000 0.000 1.885", "N 1.533 0.885 -0.651", "N 0.000 -1.770 -0.651", "N -1.533 0.885 -0.651", "B 1.341 2.277 -0.028", "B 2.642 0.023 -0.028", "B -1.301 -2.299 -0.028", "B 1.301 -2.299 -0.028", "B -2.642 0.023 -0.028", "B -1.341 2.277 -0.028", "B -1.310 -0.756 2.181", "B 1.310 -0.756 2.181", "B 0.000 1.512 2.181", "B 1.337 0.772 -2.184", "B 0.000 -1.544 -2.184", "B -1.337 0.772 -2.184"]}, "run_times": ["r²SCAN relaxation of the perfect crystal, in the DFT code (2 atoms): 6 s on 8 vCPUs (AMD EPYC).", "r²SCAN relaxation of a fault, with single points of it and of the perfect crystal, in the DFT code, 2 runs (32 to 68 atoms): 139 to 460 s each on 16 vCPUs (Intel Xeon).", "a search of a guest's sites and forms on the learned potential PET-MAD (384 atoms): 517 s on 16 vCPUs (AMD EPYC).", "r²SCAN runs of the wide cell without a guest, in the DFT code, 2 runs (384 atoms): 54 to 224 s each on 16 vCPUs (AMD EPYC, Intel Xeon).", "r²SCAN relaxation and single point of a guest at one site, in the DFT code, 6 runs (384 atoms): 494 to 1,813 s each on 16 vCPUs (AMD EPYC, Intel Xeon).", "HSE06 single points on r²SCAN's structures, in the DFT code (384 atoms): 117 s on one H100.", "PBEsol search for the perfect crystal's volume, in the DFT code (2 atoms): 4 s on 8 vCPUs (AMD EPYC).", "PBEsol single points on r²SCAN's structures, in the DFT code, 3 runs (384 atoms): 253 to 633 s each on 16 vCPUs (AMD EPYC, AMD EPYC 9755, Intel Xeon)."]}